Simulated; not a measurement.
{"title": "Ordered monolayers of R–C≡CH (R = dodecyl) on bare Ni(111)", "method": "Plane-wave PAW DFT in VASP 6.6.1, at 0 K with no vibrations. rev-vdW-DF2 relaxed the structures, and r²SCAN+rVV10, optB88-vdW and BEEF-vdW are single points on those. The three vdW-DFs use VASP's recommended PAW datasets at 500 eV, and r²SCAN+rVV10 harder ones at 600 eV. The single points have real-space projectors, a dipole correction and on a metal a finer mesh of k-points than the relaxations. Smearing is Gaussian, of 0.15 eV on a metal and otherwise 0.03, and energies are extrapolated to none. At each density, rigid molecules with extended chains were packed from random starts, the learned potential PET-MAD-S with D3 relaxed and varied the best of those, and DFT relaxed the lowest few. The free molecule is the lowest of up to four conformers, with its chain extended. The face is a ferromagnet, with collinear spins.", "known_errors": "This kind of calculation missed our marks against measured monolayers, each of which was compared at its measured density, or else at the one with the lowest energy per molecule. For 33 layers the change of work function was off by 0.5 to 0.6 eV (69 to 87%, by the functional), mostly too negative, which is about as poor as guessing one value. Only 8 of those were measured from a clean face, and there rev-vdW-DF2 was off by 0.4 eV (56%). The tilts of 22 were off by 23° (109%), mostly too large. The thicknesses of 13 were off by 18%, and the densities of 18 by 19%, both mostly too small. The energies are unchecked. A second, harder search of 55 random layers found a packing over 0.1 eV lower for 3 of them, by up to 0.3 eV (16%). It moved their changes of work function, which depend strongly on the packing, by about 0.14 eV (12%) on average, and by up to 1.6 eV. Finer k-points moved 16 layers' energies by at most 0.02 eV (0.3% on average). The layer is a perfect crystal with at most three molecules in its cell, on a flat face. So small a cell can space the heads unevenly, which overstates a layer's crowding. A real layer has disordered chains, domains and pinholes, and may rebuild the face, as thiolates do on Cu, Ag and Au by binding adatoms. The search started from the stated form of the head, with acidic protons free to move, so another form may be lower. No barrier to forming the layer, or to its falling apart, was calculated. The energies leave out the entropy that a gas loses on binding, and any solvent, so they don't by themselves say which density forms. ", "face": {"name": "bare Ni(111)", "made": "The slab was cut from the bulk crystal, with 4 atomic layers. The lowest 2 are held at the bulk's places. It keeps the lattice constants of r²SCAN+rVV10, and was relaxed again in each layer's own cell."}, "molecule": {"formula": "C₁₄H₂₆", "smiles": "C#CCCCCCCCCCCCC", "R": "dodecyl"}, "equation": "R–C≡CH → RCC* + ½ H₂", "notation": "* marks what is on the face, and a negative energy is downhill from the clean face and the gas. A tilt is from the face's normal, and the thickness runs from the clean face's highest atom to each molecule's highest, both other than H, and is averaged over the cell's molecules. The change of work function is that of the vacuum level over the face, against that under the slab. The change of moment is the whole cell's spin less the clean slab's, and is uncertain by about 0.2 μB, a third of a thiolate's.", "layers": [{"molecules_per_nm²": 5.5, "area_per_molecule_Å²": 18.2, "molecules_in_the_cell": 2, "k_points": "5×10, and 4×7 in r²SCAN+rVV10", "energy_of_the_equation_per_molecule_eV": {"rev-vdW-DF2": -2.76, "r²SCAN+rVV10": -2.91, "optB88-vdW": -3.03, "BEEF-vdW": -1.86}, "energy_per_area_in_rev-vdW-DF2_eV_per_nm²": -15.1, "change_of_work_function_eV": {"rev-vdW-DF2": -1.53, "r²SCAN+rVV10": -1.26, "optB88-vdW": -1.47, "BEEF-vdW": -1.33}, "change_of_moment_per_molecule_μB": {"rev-vdW-DF2": -1.2, "r²SCAN+rVV10": -1.1, "optB88-vdW": -1.2, "BEEF-vdW": -1.0}, "work_function_of_the_clean_slab_eV": {"rev-vdW-DF2": 5.37, "r²SCAN+rVV10": 5.02, "optB88-vdW": 5.39, "BEEF-vdW": 5.28}, "tilt_of_each_tail_degrees": [20, 22], "thickness_Å": 16.1, "gauche_bonds_within_the_cell's_tails": 0, "each_molecule's_bonds_to_the_face_Å": ["C–Ni 1.85, C–Ni 1.86, C–Ni 1.94, C–Ni 1.98, C–Ni 2.01", "C–Ni 1.83, C–Ni 1.92, C–Ni 1.92, C–Ni 2.05, C–Ni 2.10, C–Ni 2.14"], "packings_relaxed_with_the_potential": 80, "DFT's_other_packings_above_it_eV_per_molecule": [0.05, 0.08]}, {"molecules_per_nm²": 4.81, "area_per_molecule_Å²": 20.8, "molecules_in_the_cell": 1, "k_points": "8×10, and 6×7 in r²SCAN+rVV10", "energy_of_the_equation_per_molecule_eV": {"rev-vdW-DF2": -2.77, "r²SCAN+rVV10": -2.9, "optB88-vdW": -3.01, "BEEF-vdW": -1.87}, "energy_per_area_in_rev-vdW-DF2_eV_per_nm²": -13.3, "change_of_work_function_eV": {"rev-vdW-DF2": -1.51, "r²SCAN+rVV10": -1.25, "optB88-vdW": -1.46, "BEEF-vdW": -1.3}, "change_of_moment_per_molecule_μB": {"rev-vdW-DF2": -1.5, "r²SCAN+rVV10": -1.1, "optB88-vdW": -1.5, "BEEF-vdW": -1.2}, "work_function_of_the_clean_slab_eV": {"rev-vdW-DF2": 5.36, "r²SCAN+rVV10": 5.02, "optB88-vdW": 5.39, "BEEF-vdW": 5.28}, "tilt_of_each_tail_degrees": [34], "thickness_Å": 14.4, "gauche_bonds_within_the_cell's_tails": 0, "each_molecule's_bonds_to_the_face_Å": ["C–Ni 1.81, C–Ni 1.90, C–Ni 1.92, C–Ni 2.03, C–Ni 2.08, C–Ni 2.13"], "packings_relaxed_with_the_potential": 57, "DFT's_other_packings_above_it_eV_per_molecule": [0.03, 0.07]}, {"molecules_per_nm²": 3.85, "area_per_molecule_Å²": 26.0, "molecules_in_the_cell": 1, "k_points": "7×10, and 5×8 in r²SCAN+rVV10", "energy_of_the_equation_per_molecule_eV": {"rev-vdW-DF2": -2.82, "r²SCAN+rVV10": -2.84, "optB88-vdW": -3.09, "BEEF-vdW": -2.07}, "energy_per_area_in_rev-vdW-DF2_eV_per_nm²": -10.9, "change_of_work_function_eV": {"rev-vdW-DF2": -1.41, "r²SCAN+rVV10": -1.24, "optB88-vdW": -1.37, "BEEF-vdW": -1.24}, "change_of_moment_per_molecule_μB": {"rev-vdW-DF2": -1.3, "r²SCAN+rVV10": -1.1, "optB88-vdW": -1.3, "BEEF-vdW": -1.2}, "work_function_of_the_clean_slab_eV": {"rev-vdW-DF2": 5.37, "r²SCAN+rVV10": 5.0, "optB88-vdW": 5.39, "BEEF-vdW": 5.28}, "tilt_of_each_tail_degrees": [46], "thickness_Å": 12.4, "gauche_bonds_within_the_cell's_tails": 0, "each_molecule's_bonds_to_the_face_Å": ["C–Ni 1.85, C–Ni 1.86, C–Ni 1.91, C–Ni 1.98, C–Ni 2.05"], "packings_relaxed_with_the_potential": 59, "DFT's_other_packings_above_it_eV_per_molecule": [0.01, 0.11]}], "between_the_densities": {"molecules_per_nm²_with_the_lowest_energy_per_molecule": {"rev-vdW-DF2": 3.85, "r²SCAN+rVV10": 5.5, "optB88-vdW": 3.85, "BEEF-vdW": 3.85}, "one_density_is_within_0.05_eV_of_the_lowest_in_every_method": false, "energy_of_each_added_molecule_eV": {"from 3.85 to 4.81 per nm²": {"rev-vdW-DF2": -2.6, "r²SCAN+rVV10": -3.1, "optB88-vdW": -2.7, "BEEF-vdW": -1.1}, "from 4.81 to 5.50 per nm²": {"rev-vdW-DF2": -2.6, "r²SCAN+rVV10": -3.0, "optB88-vdW": -3.2, "BEEF-vdW": -1.8}}, "note": "An added molecule's energy is a small difference between two layers, which magnifies their errors several times."}, "structure_of_one_layer": {"molecules_per_nm²": 4.81, "cell_Å": [[-4.901, 0.0, 0.0], [0.0, -4.244, 0.0], [0.0, 0.0, 42.0]], "atoms_Å": ["Ni -2.45 -2.83 1.00 held", "Ni -1.23 -3.54 3.00 held", "Ni -4.90 0.00 5.00", "Ni -3.60 -0.75 7.02", "Ni 0.00 -2.83 1.00 held", "Ni -3.68 -3.54 3.00 held", "Ni -2.44 0.01 5.03", "Ni -1.22 -0.72 7.14", "Ni -1.23 -0.71 1.00 held", "Ni 0.00 -1.41 3.00 held", "Ni -3.67 -2.12 5.01", "Ni -2.48 -2.87 7.12", "Ni -3.68 -0.71 1.00 held", "Ni -2.45 -1.41 3.00 held", "Ni -1.24 -2.11 5.06", "Ni -4.93 -2.77 7.04", "C -4.86 -0.02 8.24", "C -3.74 0.70 8.56", "C -3.25 1.20 9.90", "C -4.43 1.65 10.77", "C -4.05 2.23 12.13", "C -5.28 2.63 12.93", "C -5.00 3.24 14.30", "C -6.28 3.62 15.05", "C -6.04 4.25 16.43", "C -7.33 4.61 17.16", "C -7.11 5.22 18.54", "C -8.40 5.57 19.27", "C -8.17 6.17 20.66", "C -9.47 6.51 21.39", "H -2.69 0.37 10.39", "H -2.53 2.02 9.76", "H -5.00 2.40 10.20", "H -5.11 0.79 10.91", "H -3.45 1.49 12.71", "H -3.39 3.11 11.99", "H -5.88 3.35 12.33", "H -5.93 1.74 13.06", "H -4.41 2.53 14.92", "H -4.36 4.14 14.18", "H -6.87 4.32 14.43", "H -6.91 2.72 15.17", "H -5.42 5.15 16.32", "H -5.45 3.55 17.05", "H -7.96 3.70 17.26", "H -7.92 5.31 16.54", "H -6.48 6.13 18.44", "H -6.52 4.51 19.16", "H -8.98 6.29 18.66", "H -9.03 4.67 19.36", "H -7.54 7.07 20.57", "H -7.59 5.45 21.27", "H -10.06 7.25 20.81", "H -10.10 5.62 21.53", "H -9.28 6.95 22.38"]}, "run_times": ["rev-vdW-DF2 relaxation of a molecule in VASP, with the learned potential PET-MAD-S choosing the steps (40 atoms): 304 s on 32 vCPUs (Intel Xeon).", "single points of a molecule in VASP, in rev-vdW-DF2, optB88-vdW, BEEF-vdW (40 atoms): 408 s on 32 vCPUs (AMD EPYC).", "single points of a molecule in VASP, in r²SCAN+rVV10 (40 atoms): 608 s on 32 vCPUs (AMD EPYC).", "rev-vdW-DF2 relaxation of a molecule in VASP, with the learned potential PET-MAD-S choosing the steps (2 atoms): 160 s on 8 vCPUs (AMD EPYC).", "single points of a molecule in VASP, in rev-vdW-DF2, optB88-vdW, BEEF-vdW (2 atoms): 206 s on 8 vCPUs (AMD EPYC).", "single points of a molecule in VASP, in r²SCAN+rVV10 (2 atoms): 183 s on 8 vCPUs (AMD EPYC).", "search over packings with the learned potential PET-MAD-S and D3 (106 atoms): 623 s on 32 vCPUs (AMD EPYC).", "rev-vdW-DF2 relaxation in VASP, with the learned potential PET-MAD-S choosing the steps, 9 runs (55 to 106 atoms): 4,029 to 14,096 s each on 32 vCPUs (AMD EPYC, Intel Xeon).", "rev-vdW-DF2 relaxation in VASP, with the learned potential PET-MAD-S choosing the steps, 7 runs (16 to 28 atoms): 1,528 to 6,841 s each on 16 vCPUs (AMD EPYC).", "single points in VASP, in rev-vdW-DF2, optB88-vdW, BEEF-vdW, with spin, 8 runs (16 to 106 atoms): 2,346 to 11,803 s each on 32 vCPUs (AMD EPYC, Intel Xeon).", "single points in VASP, in r²SCAN+rVV10, with spin, 6 runs (16 to 106 atoms): 3,014 to 23,267 s each on 32 vCPUs (AMD EPYC, Intel Xeon).", "search over packings with the learned potential PET-MAD-S and D3, 2 runs (55 to 59 atoms): 374 to 553 s each on 16 vCPUs (AMD EPYC)."]}